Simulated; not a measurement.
{"formula": "La2Pd4Ga5", "space_group": "Fmmm", "property": "plasma frequency and Fermi velocity", "method": {"name": "r²SCAN", "program": "The DFT code and BoltzTraP2 26.3.1", "known_error": "In our tests on 28 metals, its plasma frequencies missed the measured ones by 13% in the median and were mostly too high, most of all in the magnets Fe and FeSn, at 1.7 and 2.6 times the measured."}, "notes": ["BoltzTraP2 interpolated the bands from 8983 irreducible k-points. The sums over the Fermi surface are at 300 K, without spin–orbit coupling. The plasma frequency is Drude's, unscreened. All electrons are taken to have one mean free path λ, which isn't calculated. Correlations that make electrons heavier are left out."], "values": {"plasma_frequency_eV": 3.83, "rms_fermi_velocity_1e5_m_per_s": 5.77, "resistivity_times_mean_free_path_1e-16_ohm_m2": 20.3, "lowest_plasma_frequency_eV": 2.61, "highest_plasma_frequency_eV": 4.37, "resistivity_times_mean_free_path_along_best_axis_1e-16_ohm_m2": 16.5, "resistivity_times_mean_free_path_along_worst_axis_1e-16_ohm_m2": 37.4}, "structure": {"cell": {"a": 5.496, "b": 9.46, "c": 16.294}, "sites": [["La", "8i", 0, 0, 0.3698], ["Pd", "16m", 0, 0.1581, 0.1315], ["Ga", "4a", 0, 0, 0], ["Ga", "8e", 0.25, 0.25, 0], ["Ga", "8f", 0.25, 0.25, 0.25]], "relaxed_in": "r²SCAN", "starting_structure": "a guess, made by putting other elements into a known structure and scaling its cell"}, "ground_state": {"method": "r²SCAN", "program": "dft", "energy_above_hull_meV_per_atom": 42, "magnetic_order": "none"}, "notes_on_the_results": {"notes": ["The plasma frequency is 4.37 eV along a, 4.25 along b and 2.61 along c, with a root mean square of 3.83. On their own k-mesh, these sums have 0.32 states per eV and atom at the Fermi level.", "The resistivity times λ is 16.5 × 10⁻¹⁶ Ω m² along a, 16.6 along b and 37.4 along c, with a harmonic mean of 20.3."]}, "run_times": {"this_property": ["r²SCAN single point with band energies, 19 runs (11 atoms, 245 k-points): from 10 s (bands at 72 k-points) to 70 s (bands at 1,283 k-points) on 16 vCPUs, summing to 13 min.", "BoltzTraP2, band interpolation and Boltzmann transport, 4 runs (11 atoms, 6 bands): from 4 s (72 irreducible k-points) to 9 s (1,151 irreducible k-points) on 4 vCPUs (Intel Xeon), summing to 22 s.", "BoltzTraP2, band interpolation and Boltzmann transport, 2 runs (11 atoms, 6 bands): 30 s (3,278 irreducible k-points) and 4.3 min (8,983 irreducible k-points) on 32 vCPUs.", "Together these used 6.2 vCPU-hours."]}}